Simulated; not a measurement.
{"formula": "Na3Cm2(BO3)3", "space_group": "Amm2", "property": "orbital make-up of the electronic states", "method": {"name": "r²SCAN, with Löwdin's projections of the states", "program": "our DFT code", "known_error": "In our tests on 61 crystals, our DFT code and VASP agreed within 0.05 eV on a centre and 1 point on a share nine times in ten, but another choice of orbitals often changes a share by 10 to 60% of itself, and typically moves a centre by 0.1 eV, or by 0.3 for an early metal's d and 0.7 for a metal's p."}, "notes": ["Our DFT code projects the states on free atoms' orbitals, made orthogonal by Löwdin's method, and our own script averages over energy, so counts and shares are approximate.", "A shell's centre is the mean energy of the middle 80% of its filled states, over all its element's atoms, and its marks are the means around their 10% and 90% points. Its count includes its share of the bonds, so a formally empty shell has one too.", "What a shell has below the lowest energy that is counted, as in the 2s bands of N, O and F, is left out, so its count can be short.", "Energies are from the valence-band top, and states are counted down to −12 eV. A shell may have gaps between its marks, so its centre is a mean and needn't be a level. Weight in a distant band can pull a mark far out, and the centre too.", "In reality the 5f states of Cm are much changed by spin–orbit coupling and by correlation, which are left out, so their figures are only a rough guide.", "The shares of the highest filled and the lowest empty state are means over any states that are degenerate with them. Those within 0.3 eV can differ, since a flatter band nearby can outweigh that state.", "The d shell of Cm is wide enough to take in part of the neighbours' states, so its weight in the filled states can be too high.", "The remaining notes are on the crystal's structure and ground state.", "Nearly all the compounds of Cm from which the hull is built are copies of like elements' compounds, so a missing competing phase is likelier than usual.", "The gap in r²SCAN is typically 20 to 30% too narrow, by our tests.", "With spin–orbit coupling a gap in r²SCAN is usually too narrow, so it needn't be nearer the real one than the gap without.", "r²SCAN can choose the wrong magnetic order, or give one to a crystal that really has none."], "caution": "Some of these results are doubtful; see the notes after them.", "structure": {"cell": {"a": 5.104, "b": 11.181, "c": 7.043}, "sites": [["Na", "2a", 0, 0, 0], ["Na", "2a", 0, 0, 0.4307], ["Na", "2b", 0.5, 0, 0.6808], ["Cm", "4e", 0.5, 0.2115, 0.3123], ["B", "2b", 0.5, 0, 0.089], ["B", "4d", 0, 0.2187, 0.6361], ["O", "2b", 0.5, 0, 0.2864], ["O", "4d", 0, 0.1688, 0.2155], ["O", "4e", 0.5, 0.1063, 0.9941], ["O", "8f", 0.2348, 0.161, 0.6033]], "relaxed_in": "r²SCAN", "starting_structure": "a guess, made by putting other elements into another crystal's structure, with its cell estimated from like compounds, by learned potentials and a fit to DFT's volumes"}, "values": {"filled_shells": {"Cm 6d": {"electrons_per_atom": 1.1, "centre_eV": -3.77, "lower_mark_eV": -6.2, "upper_mark_eV": -1.4}, "Cm 5f": {"electrons_per_atom": 7.1, "centre_eV": -0.96, "lower_mark_eV": -2.2, "upper_mark_eV": -0.4}, "B 2p": {"electrons_per_atom": 1.1, "centre_eV": -4.93, "lower_mark_eV": -5.8, "upper_mark_eV": -3.7}, "O 2p": {"electrons_per_atom": 4.9, "centre_eV": -3.23, "lower_mark_eV": -5.9, "upper_mark_eV": -1.3}}, "shares_within_0.3_eV_of_the_valence_band_top_percent": {"Cm 5f": 53, "O 2p": 42, "Cm 6d": 3, "the rest": 1}, "shares_within_0.3_eV_of_the_conduction_band_bottom_percent": {"Cm 5f": 15, "Cm 6d": 7, "O 2p": 3, "B 2p": 1, "the rest": 75}, "shares_of_the_highest_filled_state_percent": {"O 2p": 50, "Cm 5f": 47, "Cm 6d": 2, "the rest": 1}, "shares_of_the_lowest_empty_state_percent": {"Cm 5f": 7, "Cm 6d": 7, "O 2p": 1, "the rest": 85}}, "ground_state": {"method": "r²SCAN", "program": "our DFT code", "energy_above_hull_meV_per_atom": 0, "magnetic_order": "antiferromagnetic"}, "notes_on_the_results": {"notes": ["The rest of the states lies in shells that aren't named, such as most elements' outer s, or in no orbital, as between the atoms. At the conduction-band bottom it is so large that the named shells are a poor description. Most metals' empty p shells aren't projected on, so their neighbours' counts and shares take in part of that weight."]}, "run_times": {"this_property": ["Our DFT code, r²SCAN single point with density of states (17 atoms, 5×5×5 k-mesh, 1,100-point k-mesh for the density of states, spin-polarised): 2.9 min on 16 vCPUs (Intel Xeon)."]}}